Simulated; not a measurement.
{"material": "Pa-3 MgTe₂(110) on Pnma SrV₂O₆(001)", "family": "junctions of semiconductors and insulators", "design": {"substrate": "SrV2O6", "film": "MgTe2", "fit": 1}, "method": "One abrupt interface between two stoichiometric slabs in vacuum, at 0 K, with the film strained to the substrate. Indices are on the axes of each space group's standard setting. Each crystal was relaxed beforehand in r²SCAN+rVV10 in VASP. The learned potential PET-MAD ranked its faces and endings, and with D3 chose the arrangement, and but for magnetic metals and some other magnets set the film's thinning and inner displacements and each slab's far face, which DFT holds as they are. r²SCAN+rVV10 in our DFT code (PAW, 480 eV, dipole correction) relaxed up to 6 Å on each side of the interface, and the same atoms of each slab alone, for up to three pairs of endings. The values are those of the pair with the highest work of separation less the cost of its two cuts, which is the potential's less what the bare slabs gain in DFT. Band edges are those of the unstrained bulk crystals in HSE06, plus any spin–orbit shift from r²SCAN in VASP, lined up by the atoms' potentials in each slab's middle, and followed to the interface along any field there.", "check_against_measurements": {"summary": "The valence offsets were compared with published measurements on 103 pairs, whatever face was measured, and the conduction offsets on 40, many of them derived from measured gaps. They were 0.91 and 0.93 eV off (root mean square). Half of the valence offsets were within 0.38 eV, but 19 missed by over 1 eV, and the worst by 3.9 eV. Sorted afterwards, those with a face that is said to be made neutral by a partly filled plane, or with a warning of a field, did no better than predicting no change, and those with a gap of over 6 eV were about 1.2 eV off. The work and the dipole are unchecked. About a fifth of the library was added after this comparison: most of its magnets, ordered alloys and semimetals, every crystal of over 24 atoms, and those with Pr, Nd or a noble gas.", "properties": {"valence offset": {"bar": "missed, with a mean error in a change of 0.92 eV, against a bar of 0.35 and 1.76 for predicting no change", "least_change_taken_as_resolved": "0.95 eV"}, "conduction offset": {"bar": "missed, with a mean error in a change of 0.70 eV, against a bar of 0.35 and 1.42 for predicting no change", "least_change_taken_as_resolved": "0.95 eV"}}}, "warnings": ["Only those faces of SrV₂O₆ that have small cells were tried, so it may have one of lower energy.", "Nothing tests how far the two crystals would react in time, or whether this interface could be grown. Other faces, endings or oxygen contents can give very different values."], "caution": "Some of these results are doubtful; see the notes after them.", "substrate": {"formula": "SrV2O6", "space_group": "Pnma", "lattice_lengths_A": [9.663, 3.646, 12.536], "face": "(001)", "cells_in_the_ending": 1, "outer_planes_before_relaxing": "O, VO₂ at 0.7 Å, SrVO at 1.2 Å, O at 2.4 Å", "on_the_relaxed_bare_face": "each element's outermost atom lies at a depth of 0.0 Å for O, 0.7 Å for V and 1.2 Å for Sr", "hse06_gap_eV": 4.21, "r2scan_rvv10_gap_without_spin_orbit_coupling_eV": 2.97, "spin_orbit_coupling_included": true, "bare_ionisation_energy_eV": 8.21, "bare_electron_affinity_eV": 4.0}, "film": {"formula": "MgTe2", "space_group": "Pa-3", "lattice_lengths_A": [7.043, 7.043, 7.043], "face": "(110)", "cells_in_the_ending": 1, "outer_planes_before_relaxing": "Te, Mg₂Te₂ at 1.1 Å, Te₂ at 2.4 Å (the cut goes through a plane of Te₂, and leaves it partly filled, with Te)", "on_the_relaxed_bare_face": "each element's outermost atom lies at a depth of 0.0 Å for Te and 1.5 Å for Mg", "note": "The lattice lengths are the unstrained crystal's, and the bare levels the strained film's.", "hse06_gap_eV": 1.74, "r2scan_rvv10_gap_without_spin_orbit_coupling_eV": 1.33, "spin_orbit_coupling_included": true, "bare_ionisation_energy_eV": 5.36, "bare_electron_affinity_eV": 3.62}, "fit": "1 cell of MgTe₂(110) on 2 of SrV₂O₆(001), with [001] along [010], in 70.5 Å² and 162 atoms; the film is strained by +3.5% and −3.0% in the plane and −0.1% along its normal", "values": {"valence_offset_eV": 3.41, "conduction_offset_eV": 0.94, "work_of_separation_J_per_m2": 0.47, "shortest_distance_across_A": 2.01, "interface_dipole_eV": 0.56, "alignment": "staggered (type II), with the lower conduction edge in SrV₂O₆ and the higher valence edge in MgTe₂"}, "standard_errors": {}, "definitions": {"valence_offset_eV": "The film's valence edge less the substrate's.", "conduction_offset_eV": "The film's conduction edge less the substrate's.", "work_of_separation_J_per_m2": "The energy to part the interface into two relaxed slabs, with the film still strained.", "shortest_distance_across_A": "The shortest distance between an atom of the substrate and one of the film.", "interface_dipole_eV": "How far joining raises the film's levels against the substrate's, from where a common vacuum level puts them."}, "search": ["the learned potential PET-MAD, with D3's dispersion, relaxed 32 placings, and has a work of separation of 0.56 J/m² for this one", "SrV₂O₆ ends, before relaxing and in one cell of its face, in O, VO₂ at 0.7 Å, SrVO at 1.2 Å, O at 2.4 Å", "MgTe₂ ends, before relaxing and in one cell of its face, in Te, Mg₂Te₂ at 1.1 Å, Te₂ at 2.4 Å (the cut goes through a plane of Te₂, and leaves it partly filled, with Te)"], "other_endings": [], "bonding": "shortest distance across 2.01 Å (Mg–O, the film's atom first); contacts within 1.17 times their covalent radii and 0.7 Å of both atoms' shortest: Mg–O 4.3 per nm² at 2.01–2.20 Å, Te–V 1.4 per nm² at 3.02 Å, Te–Sr 2.8 per nm² at 3.56–3.69 Å", "structure": {"cell_A": [[7.292, 0.0, 0.0], [0.0, 9.663, 0.0], [0.0, 0.0, 56.0]], "symbols": "O O V O O Sr V O O O O V Sr O O V O O O O V O O Sr V O O O O V Sr O O V O O O O V O O Sr V O O O O V Sr O O V O O O O V O O Sr V O O O O V Sr O O V O O O O V O O Sr V O O O O V Sr O O V O O O O V O O Sr V O O O O V Sr O O V O O Te Mg Mg Te Te Te Te Mg Mg Te Te Te Te Mg Mg Te Te Te Te Mg Mg Te Te Te Te Mg Mg Te Te Te Te Mg Mg Te Te Te Te Mg Mg Te Te Te Te Mg Mg Te Te Te Te Mg Mg Te Te Te", "substrate_atoms": 108, "positions_from_the_learned_potential_A": [[0.91, 5.76, 7.23], [2.73, 7.85, 7.63], [0.91, 7.25, 7.94], [0.91, 9.38, 7.96], [2.74, 1.72, 8.0], [0.91, 3.5, 8.42], [2.74, 0.06, 8.38], [0.91, 6.96, 9.53], [2.74, 4.53, 9.89], [2.74, 9.49, 10.02], [0.91, 2.12, 10.43], [2.73, 4.86, 11.5], [0.91, 8.42, 11.54], [2.74, 6.51, 11.74], [0.91, 4.52, 11.97], [0.91, 2.48, 12.0], [2.74, 2.96, 12.29], [0.91, 1.0, 12.81], [2.73, 8.67, 13.37], [0.91, 6.71, 13.91], [2.73, 7.19, 14.2], [2.73, 5.14, 14.2], [0.91, 3.15, 14.42], [2.73, 1.27, 14.61], [0.91, 4.8, 14.67], [2.73, 7.56, 15.78], [0.91, 0.26, 16.15], [0.91, 5.1, 16.3], [2.73, 2.73, 16.67], [0.91, 9.63, 17.77], [2.73, 6.1, 17.84], [0.91, 7.98, 18.03], [2.73, 0.31, 18.24], [2.73, 2.36, 18.24], [0.91, 1.88, 18.53], [2.73, 3.83, 19.08], [0.91, 5.83, 19.64], [2.74, 7.78, 20.23], [0.91, 7.3, 20.47], [0.92, 9.35, 20.55], [2.73, 1.66, 20.76], [0.9, 3.54, 20.84], [2.74, 0.02, 21.01], [0.85, 6.94, 22.04], [2.73, 4.5, 22.36], [2.76, 9.39, 22.65], [0.77, 2.01, 23.01], [2.75, 4.91, 23.96], [0.93, 8.42, 24.03], [2.71, 6.56, 24.06], [0.94, 4.44, 24.44], [0.95, 2.46, 24.53], [2.75, 2.73, 24.7], [0.62, 1.07, 25.51], [4.56, 5.76, 7.23], [6.38, 7.85, 7.63], [4.56, 7.25, 7.94], [4.56, 9.38, 7.96], [6.38, 1.72, 8.0], [4.56, 3.5, 8.42], [6.39, 0.06, 8.38], [4.56, 6.96, 9.53], [6.38, 4.53, 9.89], [6.38, 9.49, 10.02], [4.56, 2.12, 10.43], [6.38, 4.86, 11.5], [4.56, 8.42, 11.54], [6.38, 6.51, 11.74], [4.56, 4.52, 11.97], [4.56, 2.48, 12.0], [6.38, 2.96, 12.29], [4.56, 1.0, 12.81], [6.38, 8.67, 13.37], [4.56, 6.71, 13.91], [6.38, 7.19, 14.2], [6.38, 5.14, 14.2], [4.56, 3.15, 14.42], [6.38, 1.27, 14.61], [4.56, 4.8, 14.67], [6.38, 7.56, 15.78], [4.56, 0.26, 16.15], [4.56, 5.1, 16.3], [6.38, 2.73, 16.67], [4.56, 9.63, 17.77], [6.38, 6.1, 17.84], [4.56, 7.98, 18.03], [6.38, 0.31, 18.24], [6.38, 2.36, 18.24], [4.56, 1.88, 18.53], [6.38, 3.83, 19.08], [4.56, 5.83, 19.64], [6.38, 7.81, 20.16], [4.57, 7.3, 20.46], [4.55, 9.35, 20.53], [6.39, 1.66, 20.73], [4.56, 3.58, 20.79], [6.38, 0.02, 20.97], [4.62, 6.91, 22.03], [6.38, 4.65, 22.48], [6.38, 9.34, 22.6], [4.69, 2.21, 22.85], [6.37, 4.87, 24.1], [4.57, 8.28, 24.04], [6.42, 6.49, 24.54], [4.52, 4.48, 24.46], [4.55, 2.44, 24.42], [6.36, 3.1, 25.07], [4.98, 0.92, 25.09], [4.36, 5.26, 48.77], [6.68, 0.24, 47.21], [6.77, 5.11, 47.26], [2.19, 8.95, 47.65], [4.04, 1.39, 47.74], [2.45, 5.09, 46.74], [5.88, 7.47, 46.16], [3.2, 2.69, 45.23], [2.99, 7.59, 45.19], [5.94, 3.79, 44.97], [0.41, 1.68, 45.08], [0.32, 7.57, 43.96], [3.97, 0.3, 43.77], [6.8, 5.16, 42.64], [6.8, 0.33, 42.64], [2.34, 4.05, 42.64], [3.98, 6.26, 42.64], [2.32, 0.32, 41.54], [5.97, 2.75, 41.25], [3.16, 7.58, 40.15], [3.16, 2.74, 40.15], [5.98, 8.68, 40.15], [0.33, 6.46, 40.15], [0.35, 2.74, 39.05], [3.99, 5.16, 38.77], [6.8, 0.33, 37.66], [6.8, 5.16, 37.66], [2.34, 8.88, 37.66], [3.98, 1.43, 37.66], [2.32, 5.16, 36.56], [5.97, 7.58, 36.28], [3.16, 2.75, 35.18], [3.16, 7.57, 35.17], [5.98, 3.85, 35.18], [0.33, 1.63, 35.18], [0.35, 7.57, 34.07], [3.99, 0.33, 33.79], [6.8, 5.16, 32.69], [6.8, 0.33, 32.69], [2.34, 4.05, 32.69], [3.98, 6.26, 32.69], [2.31, 0.29, 31.6], [6.01, 2.75, 31.3], [3.4, 7.71, 30.0], [3.23, 2.67, 30.31], [6.09, 8.79, 30.11], [0.5, 6.65, 30.46], [0.43, 2.51, 29.08], [4.12, 5.11, 28.9], [6.28, 1.55, 26.52], [7.05, 5.07, 28.36], [2.96, 8.57, 27.25], [3.82, 1.54, 27.86], [2.21, 5.37, 26.94]], "relaxed_positions_A": [[0.91, 5.76, 7.23], [2.73, 7.85, 7.63], [0.91, 7.25, 7.94], [0.91, 9.38, 7.96], [2.74, 1.72, 8.0], [0.91, 3.5, 8.42], [2.74, 0.06, 8.38], [0.91, 6.96, 9.53], [2.74, 4.53, 9.89], [2.74, 9.49, 10.02], [0.91, 2.12, 10.43], [2.73, 4.86, 11.5], [0.91, 8.42, 11.54], [2.74, 6.51, 11.74], [0.91, 4.52, 11.97], [0.91, 2.48, 12.0], [2.74, 2.96, 12.29], [0.91, 1.0, 12.81], [2.73, 8.67, 13.37], [0.91, 6.71, 13.91], [2.73, 7.19, 14.2], [2.73, 5.14, 14.2], [0.91, 3.15, 14.42], [2.73, 1.27, 14.61], [0.91, 4.8, 14.67], [2.73, 7.56, 15.78], [0.91, 0.26, 16.15], [0.91, 5.1, 16.3], [2.73, 2.73, 16.67], [0.91, 9.63, 17.77], [2.73, 6.1, 17.84], [0.91, 7.98, 18.03], [2.73, 0.31, 18.24], [2.73, 2.36, 18.24], [0.91, 1.88, 18.53], [2.73, 3.83, 19.08], [0.91, 5.83, 19.64], [2.74, 7.77, 20.23], [0.91, 7.29, 20.48], [0.92, 9.34, 20.53], [2.73, 1.66, 20.74], [0.9, 3.54, 20.89], [2.74, 0.02, 21.0], [0.85, 6.95, 22.05], [2.73, 4.5, 22.35], [2.76, 9.39, 22.64], [0.77, 1.99, 22.97], [2.76, 4.92, 23.95], [0.93, 8.43, 24.11], [2.71, 6.57, 24.06], [0.94, 4.43, 24.38], [0.96, 2.44, 24.5], [2.76, 2.7, 24.65], [0.6, 1.06, 25.46], [4.56, 5.76, 7.23], [6.38, 7.85, 7.63], [4.56, 7.25, 7.94], [4.56, 9.38, 7.96], [6.38, 1.72, 8.0], [4.56, 3.5, 8.42], [6.39, 0.06, 8.38], [4.56, 6.96, 9.53], [6.38, 4.53, 9.89], [6.38, 9.49, 10.02], [4.56, 2.12, 10.43], [6.38, 4.86, 11.5], [4.56, 8.42, 11.54], [6.38, 6.51, 11.74], [4.56, 4.52, 11.97], [4.56, 2.48, 12.0], [6.38, 2.96, 12.29], [4.56, 1.0, 12.81], [6.38, 8.67, 13.37], [4.56, 6.71, 13.91], [6.38, 7.19, 14.2], [6.38, 5.14, 14.2], [4.56, 3.15, 14.42], [6.38, 1.27, 14.61], [4.56, 4.8, 14.67], [6.38, 7.56, 15.78], [4.56, 0.26, 16.15], [4.56, 5.1, 16.3], [6.38, 2.73, 16.67], [4.56, 9.63, 17.77], [6.38, 6.1, 17.84], [4.56, 7.98, 18.03], [6.38, 0.31, 18.24], [6.38, 2.36, 18.24], [4.56, 1.88, 18.53], [6.38, 3.83, 19.08], [4.56, 5.83, 19.64], [6.38, 7.79, 20.17], [4.56, 7.29, 20.47], [4.55, 9.34, 20.51], [6.39, 1.66, 20.69], [4.56, 3.59, 20.83], [6.38, 0.02, 20.97], [4.62, 6.91, 22.04], [6.38, 4.64, 22.43], [6.37, 9.35, 22.59], [4.7, 2.18, 22.84], [6.38, 4.86, 24.06], [4.57, 8.28, 24.1], [6.43, 6.49, 24.49], [4.52, 4.49, 24.41], [4.57, 2.41, 24.42], [6.36, 3.1, 25.03], [5.02, 0.9, 25.08], [4.37, 5.27, 48.77], [6.69, 0.26, 47.21], [6.78, 5.12, 47.26], [2.2, 8.97, 47.65], [4.05, 1.4, 47.74], [2.46, 5.1, 46.74], [5.89, 7.48, 46.17], [3.21, 2.71, 45.23], [3.0, 7.6, 45.19], [5.95, 3.81, 44.97], [0.42, 1.69, 45.08], [0.34, 7.59, 43.96], [3.98, 0.32, 43.77], [6.81, 5.17, 42.64], [6.81, 0.34, 42.64], [2.35, 4.06, 42.64], [3.99, 6.28, 42.64], [2.33, 0.34, 41.54], [5.98, 2.76, 41.26], [3.17, 7.59, 40.16], [3.17, 2.76, 40.15], [5.99, 8.7, 40.15], [0.34, 6.48, 40.16], [0.36, 2.76, 39.05], [4.0, 5.18, 38.77], [6.81, 0.34, 37.67], [6.81, 5.17, 37.67], [2.35, 8.89, 37.66], [3.99, 1.45, 37.67], [2.33, 5.17, 36.56], [5.98, 7.59, 36.28], [3.17, 2.76, 35.18], [3.17, 7.59, 35.18], [5.99, 3.87, 35.18], [0.34, 1.65, 35.18], [0.36, 7.59, 34.07], [4.0, 0.35, 33.79], [6.81, 5.17, 32.69], [6.81, 0.34, 32.69], [2.35, 4.06, 32.69], [3.99, 6.28, 32.69], [2.33, 0.3, 31.6], [6.01, 2.76, 31.27], [3.4, 7.71, 30.07], [3.24, 2.7, 30.32], [6.11, 8.79, 30.09], [0.51, 6.64, 30.42], [0.42, 2.52, 29.06], [4.11, 5.15, 28.87], [6.29, 1.54, 26.57], [7.03, 5.08, 28.32], [2.9, 8.63, 27.22], [3.73, 1.63, 27.79], [2.23, 5.39, 26.89]], "largest_force_eV_per_A": 0.029}, "notes_on_the_results": {"warnings": ["MgTe₂'s bare levels, and so the dipole, are those of its partly filled plane, and may be far from a real surface's. So may the line-up, where the crystals hardly bond.", "The joined cell has rearranged, moving an atom of Mg in MgTe₂ by 1.7 Å, and another search could end elsewhere.", "The crystals have begun to react or mix, and the values include that. These atoms have lost at least half of their shortest bonds to their own crystal, and are bonded to the other: 1 Mg of MgTe₂ (from Te to O)."]}, "run_times": ["structure search with the learned potential PET-MAD and D3 (162 atoms): 393 s on 16 vCPUs (Intel Xeon).", "r²SCAN+rVV10 potentials and edges of a bulk crystal in our DFT code, 2 runs (12 to 36 atoms): 6 to 26 s each on 16 vCPUs (AMD EPYC, Intel Xeon).", "HSE06 band edges of a bulk crystal in our DFT code (36 atoms): 17 s on 60 vCPUs (AMD EPYC).", "HSE06 band edges of a bulk crystal in our DFT code (12 atoms): 18 s on 16 vCPUs (AMD EPYC).", "r²SCAN+rVV10 relaxation of a slab in our DFT code, 3 runs (54 to 162 atoms): 67 to 488 s each on 16 vCPUs (Intel Xeon).", "r²SCAN+rVV10 single point of a slab in our DFT code, 3 runs (54 to 162 atoms): 72 to 382 s each on 16 vCPUs (Intel Xeon)."]}